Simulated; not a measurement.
{"series": "The ideal strength of diamond-cubic crystals in tension along [1 1 0]", "what_changes": "the crystal", "about": "These values are gathered from the members' own records, and the series may have further members that aren't given here. A pair of members is compared in the methods that have both. The methods disagree on it if two put it in opposite orders, each by more than any stated margin, and it's otherwise too close to tell if one is within that margin. Signs are counted likewise. A percentage is null where the mean size is within the margin. Agreement between methods doesn't show that they're right.", "quantities": [{"quantity": "the peak stress, in GPa", "methods_and_checks": ["The ideal strength is the first peak of the true stress against the engineering strain, along a path that keeps the cell's periodicity and the symmetry that the load leaves. It is an upper bound for a crystal with no defects, and real ones usually fail far below it. Each functional followed its own path in VASP 6.6.1 (a patched build), but any value of HSE06's is an estimate from a single point. On the cases calculated so far, the main method missed its check against published measurements, most of them taken from abstracts or at second hand: the limit in tension should be at least the strength of the best whiskers, nanowires and sheets, and was 2.4 times that at the median of 31 axes. But it was over 10% below in 5, mostly fcc metals along [1 1 0], whose measurements are themselves doubtful. Over all, the order was right in 84% of the pairs whose measurements differ by over 30%."], "members": [{"member": "diamond-cubic C", "note": "In r²SCAN the path becomes unstable at about 19.6% strain and 117.4 GPa, which is 97% of its highest stress, by a long elastic wave that runs along about (1, 0, 0) in x, y and z and moves the atoms along (0, 0, 1). Beyond that the crystal would leave this path. It may fail there, or turn into a less symmetric form that carries more, which wasn't followed.", "r2SCAN": 120.6, "PBEsol": 120.9, "RPBE": 110.7, "HSE06": 133.5}, {"member": "diamond-cubic Si", "note": "HSE06's estimate is rough, since on its coarser k-mesh the same estimate of r²SCAN's own stress is 13% off.", "r2SCAN": 21.1, "PBEsol": 16.5, "RPBE": 18.1, "HSE06": 21.5}, {"member": "diamond-cubic Ge", "r2SCAN": 13.4, "PBEsol": 10.9, "RPBE": 10.7, "HSE06": 14.1}], "agreement": {"margin": 0.2, "all methods": {"on_each_member's_sign": {"agree": 3, "disagree": 0}, "on_each_pair's_order": {"agree": 3, "disagree": 0}}, "PBEsol against r2SCAN": {"on_each_member's_sign": {"agree": 3, "disagree": 0}, "on_each_pair's_order": {"agree": 3, "disagree": 0}, "mean_difference": -2.27, "mean_absolute_difference_as_percent_of_the_mean_size": 4.8, "mean_absolute_difference_in_changes_between_members_as_percent_of_their_mean_size": 4.6}, "RPBE against r2SCAN": {"on_each_member's_sign": {"agree": 3, "disagree": 0}, "on_each_pair's_order": {"agree": 3, "disagree": 0}, "mean_difference": -5.2, "mean_absolute_difference_as_percent_of_the_mean_size": 10.1, "mean_absolute_difference_in_changes_between_members_as_percent_of_their_mean_size": 6.7}, "HSE06 against r2SCAN": {"on_each_member's_sign": {"agree": 3, "disagree": 0}, "on_each_pair's_order": {"agree": 3, "disagree": 0}, "mean_difference": 4.67, "mean_absolute_difference_as_percent_of_the_mean_size": 9.0, "mean_absolute_difference_in_changes_between_members_as_percent_of_their_mean_size": 11.7}}}, {"quantity": "the strain at the peak, in per cent", "methods_and_checks": ["The ideal strength is the first peak of the true stress against the engineering strain, along a path that keeps the cell's periodicity and the symmetry that the load leaves. It is an upper bound for a crystal with no defects, and real ones usually fail far below it. Each functional followed its own path in VASP 6.6.1 (a patched build), but any value of HSE06's is an estimate from a single point. On the cases calculated so far, the main method missed its check against published measurements, most of them taken from abstracts or at second hand: the limit in tension should be at least the strength of the best whiskers, nanowires and sheets, and was 2.4 times that at the median of 31 axes. But it was over 10% below in 5, mostly fcc metals along [1 1 0], whose measurements are themselves doubtful. Over all, the order was right in 84% of the pairs whose measurements differ by over 30%."], "members": [{"member": "diamond-cubic C", "note": "In r²SCAN the path becomes unstable at about 19.6% strain and 117.4 GPa, which is 97% of its highest stress, by a long elastic wave that runs along about (1, 0, 0) in x, y and z and moves the atoms along (0, 0, 1). Beyond that the crystal would leave this path. It may fail there, or turn into a less symmetric form that carries more, which wasn't followed.", "r2SCAN": 25.0, "PBEsol": 25.0, "RPBE": 25.0}, {"member": "diamond-cubic Si", "note": "HSE06's estimate is rough, since on its coarser k-mesh the same estimate of r²SCAN's own stress is 13% off.", "r2SCAN": 25.0, "PBEsol": 17.5, "RPBE": 25.0}, {"member": "diamond-cubic Ge", "r2SCAN": 25.0, "PBEsol": 17.5, "RPBE": 25.0}], "agreement": {"margin": 2.0, "all methods": {"on_each_member's_sign": {"agree": 3, "disagree": 0}, "on_each_pair's_order": {"agree": 0, "disagree": 0, "too_close_to_tell": 3}}, "PBEsol against r2SCAN": {"on_each_member's_sign": {"agree": 3, "disagree": 0}, "on_each_pair's_order": {"agree": 0, "disagree": 0, "too_close_to_tell": 3}, "mean_difference": -5.0, "mean_absolute_difference_as_percent_of_the_mean_size": 20.0, "mean_absolute_difference_in_changes_between_members_as_percent_of_their_mean_size": null}, "RPBE against r2SCAN": {"on_each_member's_sign": {"agree": 3, "disagree": 0}, "on_each_pair's_order": {"agree": 0, "disagree": 0, "too_close_to_tell": 3}, "mean_difference": 0.0, "mean_absolute_difference_as_percent_of_the_mean_size": 0.0, "mean_absolute_difference_in_changes_between_members_as_percent_of_their_mean_size": null}}}]}